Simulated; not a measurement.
{"property": "nucleation of a metal on a surface: a small cluster, flat against heaped", "metal": "Fe", "atoms": 2, "substrate": "monolayer h-BN", "series": ["Fe clusters on monolayer h-BN, by the number of atoms", "Clusters of 2 atoms on monolayer h-BN, by the metal", "Clusters of 2 Fe atoms, by the substrate"], "slab": "It's one free-standing layer. Its cell has 50 atoms.", "method": "Plane-wave PAW DFT, with a dipole correction, a 2×2 k-mesh and 0.03 eV of Gaussian smearing, from which the energies are extrapolated to none. r²SCAN+rVV10 (cutoff 510 eV) chose the structures. PBEsol (510 eV) and rev-vdW-DF2 (510 eV) relaxed those again wherever they give a value, with no wider search. Each of these has its own lattice constant. HSE06+D3(BJ) (510 eV) gives single points on r²SCAN+rVV10's structures. In the DFT code each final energy had a search for lower electronic states with collinear spins, which doesn't try every magnetic order. There is no spin–orbit, zero-point or thermal term, and no vibrations were calculated. The free atom is in each method's lowest state, which needn't be the real atom's.", "search": "The learned potentials PET-MAD-S v1.6.0 and PET-OMat-S v1.0.0 (with D3) and a third one relaxed 350 random, grown and altered starts, and any that split or came within 4.3 Å of its periodic image was dropped. r²SCAN+rVV10 at 450 eV on a 1×1 k-mesh shifted off Γ began to relax 16 of their low structures, and went on with 8, of which 4 had the full settings. A potential also chose some of the relaxations' steps, but every structure here ends on DFT's own forces (at most 0.06 eV/Å, or 0.08 in the other relaxed methods). In PBEsol the lone adatom is a lower one, at another site or spin than the one that is printed, from a separate search for its diffusion in the same cell. The clusters had no such search, so that is left out of the agreement on the binding's sign.", "definitions": "A cluster is heaped if an atom sits on top of others, or stands over 1.2 Å above one and clearly further from the slab, so an upright one counts. Any other is called flat, and can be tilted, puckered or even three-dimensional. Either may be a saddle. One under which a bond of the slab has parted counts apart, as reacted. Reactions, alloying and defects weren't searched for. But for their difference, the energies are of the lower of flat and heaped, and a positive binding is a gain.", "known_errors": "This method missed our own marks against measurements. In r²SCAN+rVV10, dimers' binding on metals had a median error of 47% (0.09 eV; always guessing the measured median gives 34%), too strong in 6 of 14, with the right sign in 10 of 11 changes over 0.1 eV. Lone atoms' binding, nearly all on metals, had a median error of 26% (0.53 eV; always guessing the measured median gives 15%), too strong in 21 of 26, with the right sign in 48 of 62 changes over 0.1 eV. Whether the flat cluster of six is the lower gave the observed wetting in 50 of 59 pairs, and wrongly said 'wets' in 9 and 'does not wet' in 0, while guessing that metals alone are wetted gets 50. No nitride, silica or passivated face was among these. A search of twice the effort from another seed, on 25 random pairs of this sort, ended over 0.1 eV lower for 8 of 129 structures and as much higher for 1 (by at most 1.2 eV, or 11% of that one's binding against free atoms). It found 6 forms that the first hadn't, and missed 3. With a denser mesh (and a metal one layer thicker) or a wider sheet, the binding per atom of 12 clusters of four against free atoms moved by at most 0.09 eV (2%). Heaped less flat moved by at most 0.11 eV (10% of its mean size), but for one case whose new search missed the lowest heap, by 2.0 eV.", "doubts": ["Some of these results are doubtful; see the notes after them."], "energies_eV": {"heaped less flat, for the whole cluster (positive if flat is lower)": {"r²SCAN+rVV10": -0.07, "PBEsol": 0.05, "rev-vdW-DF2": -0.05, "HSE06+D3(BJ)": -0.19}, "binding per atom, against lone adatoms": {"r²SCAN+rVV10": 0.82, "PBEsol": 1.32, "HSE06+D3(BJ)": 0.53}, "binding of the last atom, against a lone adatom": {"r²SCAN+rVV10": 1.64, "PBEsol": 2.63, "HSE06+D3(BJ)": 1.07}, "energy per atom over the bulk metal": {"r²SCAN+rVV10": 3.68, "PBEsol": 3.77, "rev-vdW-DF2": 3.48}, "binding per atom, against free atoms": {"r²SCAN+rVV10": 1.2, "PBEsol": 1.88, "rev-vdW-DF2": 1.55, "HSE06+D3(BJ)": 0.57}}, "agreement_on_the_sign": {"heaped less flat, for the whole cluster (positive if flat is lower)": "too close to tell, as a value is within 0.05 eV of zero", "binding per atom, against lone adatoms": "all 3 methods agree"}, "structures_in_r²SCAN+rVV10": {"surface_cell_ang": [[12.5, 0.0], [6.25, 10.82]], "flat": {"shape": "a line", "raised_atoms": 0, "distances_between_neighbours_ang": [2.13], "each_atom's_nearest_in_the_slab_ang": ["N 2.18, B 2.28", "N 2.12, B 2.40"], "heights_over_the_clean_slab's_highest_atom_but_H_ang": [2.35, 2.23], "largest_move_of_a_slab_atom_but_H_ang": 0.33, "bader_charge_e": 0.36, "atoms'_Hirshfeld_moments_muB": [3.1, 3.1], "moment_of_the_cell_muB": 6.0, "highest_filled_and_lowest_empty_level_on_the_mesh_from_the_vacuum_eV": [-3.78, -2.72], "binding_within_the_cluster_lifted_off_and_frozen_eV": 1.74, "binding_of_that_frozen_cluster_to_the_slab_eV": 0.59, "distance_to_its_periodic_image_ang": 10.4, "atoms_from_its_middle_ang": ["Fe -1.05 -0.16 0.06", "Fe 1.05 0.16 -0.06"], "nearest_slab_atoms_ang": ["N 1.13 0.02 -2.17", "N -1.41 0.03 -2.09", "B -0.13 -0.72 -1.96", "B 1.11 1.48 -2.15", "B 2.38 -0.71 -2.26", "B -2.65 -0.70 -2.20", "B -1.39 1.48 -2.24", "N -0.13 -2.16 -2.21", "N -0.14 2.19 -2.28", "N 2.37 2.19 -2.24"]}, "heaped": {"shape": "a line", "raised_atoms": 1, "distances_between_neighbours_ang": [2.11], "each_atom's_nearest_in_the_slab_ang": ["N 3.95", "N 2.31, N 2.32, B 2.35, B 2.35, B 2.35, N 2.42"], "heights_over_the_clean_slab's_highest_atom_but_H_ang": [3.79, 1.81], "largest_move_of_a_slab_atom_but_H_ang": 0.09, "bader_charge_e": 0.2, "atoms'_Hirshfeld_moments_muB": [3.5, 2.5], "moment_of_the_cell_muB": 6.0, "highest_filled_and_lowest_empty_level_on_the_mesh_from_the_vacuum_eV": [-3.66, -2.26], "binding_within_the_cluster_lifted_off_and_frozen_eV": 1.73, "binding_of_that_frozen_cluster_to_the_slab_eV": 0.68, "distance_to_its_periodic_image_ang": 12.0, "atoms_from_its_middle_ang": ["Fe -0.32 -0.16 0.99", "Fe 0.32 0.16 -0.99"], "nearest_slab_atoms_ang": ["N 1.51 -0.59 -2.83", "N 0.27 1.58 -2.83", "B 0.25 -1.33 -2.80", "B -1.01 0.86 -2.80", "B 1.53 0.86 -2.89", "N -0.99 -0.59 -2.88", "B 2.77 -1.32 -2.79", "B 0.26 3.03 -2.79", "N 2.77 1.58 -2.87"]}}, "states_in_HSE06+D3(BJ)": {"flat": {"moment_of_the_cell_muB": 6.0, "highest_filled_and_lowest_empty_level_on_the_mesh_from_the_vacuum_eV": [-4.24, -2.33]}, "heaped": {"moment_of_the_cell_muB": 6.0, "highest_filled_and_lowest_empty_level_on_the_mesh_from_the_vacuum_eV": [-4.15, -1.6]}, "clean slab": {"band_edges_from_the_vacuum_on_a_3x3_mesh_through_Gamma_eV": [-6.57, -0.9]}, "D3's_part_of_heaped_less_flat_which_can_jump_with_coordination_eV": 0.1}, "lone_adatom": {"binding_against_the_free_atom_eV": {"r²SCAN+rVV10": 0.39, "PBEsol": 0.57, "HSE06+D3(BJ)": 0.04}, "in_r²SCAN+rVV10": {"each_atom's_nearest_in_the_slab_ang": ["N 2.26"], "heights_over_the_clean_slab's_highest_atom_but_H_ang": [2.41], "largest_move_of_a_slab_atom_but_H_ang": 0.15, "bader_charge_e": 0.06, "atoms'_Hirshfeld_moments_muB": [3.9], "moment_of_the_cell_muB": 4.0, "highest_filled_and_lowest_empty_level_on_the_mesh_from_the_vacuum_eV": [-4.01, -2.47]}}, "free_atom's_unpaired_electrons": {"r²SCAN+rVV10": 4.0, "PBEsol": 4.0, "rev-vdW-DF2": 4.0, "HSE06+D3(BJ)": 4.0}, "bulk_metal_cohesive_energy_eV": {"r²SCAN+rVV10": 4.88, "PBEsol": 5.66, "rev-vdW-DF2": 5.03}, "clean_slab_in_r²SCAN+rVV10": {"band_edges_from_the_vacuum_on_a_3x3_mesh_through_Gamma_eV": [-6.04, -0.84]}, "notes_on_the_results": {"doubts": ["The program questioned the state or energy of the lone adatom in HSE06+D3(BJ) (dispersion_reference_change)."]}, "run_times": ["relaxations with a learned potential, and not DFT, 6 runs (51 to 52 atoms): 1 to 13 s each on one shared H100.", "search for a cluster's structures on the learned potential PET-MAD-S v1.6.0, 2 runs (51 to 52 atoms): 136 to 217 s each on 8 vCPUs (AMD EPYC).", "search for a cluster's structures on the learned potential PET-OMat-S v1.0.0, 2 runs (51 to 52 atoms): 75 to 214 s each on 8 vCPUs (AMD EPYC).", "r²SCAN+rVV10 points of a first look at a cluster, in the DFT code, 9 runs (51 to 52 atoms): 69 to 803 s each on 8 vCPUs (AMD EPYC, Intel Xeon).", "r²SCAN+rVV10 points of a first look at a cluster (first steps chosen on PET-MAD-S v1.6.0, corrected to them), in the DFT code, 9 runs (51 to 52 atoms): 50 to 146 s each on 8 vCPUs (AMD EPYC, AMD EPYC 9755, Intel Xeon).", "r²SCAN+rVV10 points of a first look at a cluster (first steps chosen on PET-OMat-S v1.0.0, corrected to them), in the DFT code, 6 runs (51 to 52 atoms): 62 to 562 s each on 8 vCPUs (AMD EPYC, AMD EPYC 9755, Intel Xeon).", "r²SCAN+rVV10 points that relax a cluster (first steps chosen on PET-MAD-S v1.6.0, corrected to them), in the DFT code, 6 runs (51 to 52 atoms): 120 to 576 s each on 8 vCPUs (AMD EPYC, Intel Xeon).", "r²SCAN+rVV10 points that relax a cluster (first steps chosen on PET-OMat-S v1.0.0, corrected to them), in the DFT code, 3 runs (52 atoms): 97 to 173 s each on 8 vCPUs (AMD EPYC, Intel Xeon).", "r²SCAN+rVV10 points that relax a cluster, with the search for lower states (first steps chosen on PET-OMat-S v1.0.0, corrected to them), in the DFT code, 2 runs (52 atoms): 532 to 667 s each on 16 vCPUs (Intel Xeon).", "r²SCAN+rVV10 points that relax a cluster, with the search for lower states (first steps chosen on PET-MAD-S v1.6.0, corrected to them), in the DFT code, 2 runs (52 atoms): 406 to 552 s each on 16 vCPUs (Intel Xeon).", "PBEsol points that relax a cluster, with the search for lower states (first steps chosen on PET-OMat-S v1.0.0, corrected to them), in the DFT code (52 atoms): 137 s on 16 vCPUs (AMD EPYC).", "rev-vdW-DF2 points that relax a cluster, with the search for lower states (first steps chosen on PET-OMat-S v1.0.0, corrected to them), in the DFT code (52 atoms): 138 s on 16 vCPUs (AMD EPYC).", "HSE06+D3(BJ) single point of a cluster on its slab, with the search for lower states, in the DFT code, 3 runs (51 to 52 atoms): 1,062 to 1,096 s each on 32 vCPUs (AMD EPYC, AMD EPYC 9755).", "r²SCAN+rVV10 single points of a cluster lifted off its slab, with the search for lower states, in the DFT code, 2 runs (2 atoms): 289 to 376 s each on 8 vCPUs (AMD EPYC, AMD EPYC 9755).", "PBEsol points that relax a cluster, with the search for lower states (first steps chosen on PET-MAD-S v1.6.0, corrected to them), in the DFT code (52 atoms): 137 s on 16 vCPUs (AMD EPYC).", "rev-vdW-DF2 points that relax a cluster, with the search for lower states (first steps chosen on PET-MAD-S v1.6.0, corrected to them), in the DFT code (52 atoms): 495 s on 16 vCPUs (Intel Xeon).", "r²SCAN+rVV10 scan of a sheet's lattice constant in the DFT code (2 atoms): 7 s on 8 vCPUs (AMD EPYC).", "r²SCAN+rVV10 relaxation of a clean slab (50 atoms): 45 s on 16 vCPUs (AMD EPYC).", "test of whether clusters break a slab's bonds, on the learned potential PET-MAD-S v1.6.0 (54 atoms): 99 s on 4 vCPUs (Intel Xeon).", "test of whether clusters break a slab's bonds, on the learned potential PET-OMat-S v1.0.0 (54 atoms): 77 s on 4 vCPUs (Intel Xeon).", "drawing of a cluster's random starts, 14 runs (51 to 56 atoms): 3 to 4 s each on 4 vCPUs (AMD EPYC, Intel Xeon).", "r²SCAN+rVV10 points that relax a cluster, in the DFT code, 3 runs (51 atoms): 395 to 608 s each on 8 vCPUs (AMD EPYC).", "r²SCAN+rVV10 points that relax a cluster, with the search for lower states, in the DFT code, 2 runs (51 atoms): 203 to 674 s each on 16 vCPUs (AMD EPYC, Intel Xeon).", "PBEsol scan of a sheet's lattice constant in the DFT code (2 atoms): 7 s on 8 vCPUs (AMD EPYC).", "PBEsol relaxation of a clean slab, 2 runs (50 atoms): 6 to 28 s each on 16 vCPUs (AMD EPYC).", "PBEsol points that relax a cluster, with the search for lower states, in the DFT code (51 atoms): 213 s on 16 vCPUs (Intel Xeon).", "rev-vdW-DF2 scan of a sheet's lattice constant in the DFT code (2 atoms): 8 s on 8 vCPUs (AMD EPYC).", "rev-vdW-DF2 relaxation of a clean slab, 2 runs (50 atoms): 8 to 46 s each on 16 vCPUs (AMD EPYC).", "rev-vdW-DF2 points that relax a cluster, with the search for lower states, in the DFT code (51 atoms): 501 s on 16 vCPUs (Intel Xeon).", "r²SCAN+rVV10 single point of a clean slab, with the search for lower states, in the DFT code (50 atoms): 43 s on 16 vCPUs (AMD EPYC).", "r²SCAN+rVV10 states of a free atom in the DFT code (1 atoms): 74 s on 8 vCPUs (AMD EPYC).", "r²SCAN+rVV10 relaxation of a bulk metal in the DFT code (1 atoms): 10 s on 8 vCPUs (AMD EPYC).", "r²SCAN+rVV10 single point of a clean slab, for its band edges, in the DFT code (50 atoms): 10 s on one H200.", "PBEsol single point of a clean slab, with the search for lower states, in the DFT code (50 atoms): 32 s on 16 vCPUs (AMD EPYC).", "PBEsol states of a free atom in the DFT code (1 atoms): 42 s on 8 vCPUs (AMD EPYC).", "PBEsol relaxation of a bulk metal in the DFT code (1 atoms): 9 s on 8 vCPUs (AMD EPYC).", "rev-vdW-DF2 single point of a clean slab, with the search for lower states, in the DFT code (50 atoms): 36 s on 16 vCPUs (AMD EPYC).", "rev-vdW-DF2 states of a free atom in the DFT code (1 atoms): 270 s on 8 vCPUs (AMD EPYC).", "rev-vdW-DF2 relaxation of a bulk metal in the DFT code (1 atoms): 11 s on 8 vCPUs (AMD EPYC).", "HSE06+D3(BJ) single point of a clean slab, with the search for lower states, in the DFT code (50 atoms): 21 s on one H100.", "HSE06+D3(BJ) states of a free atom in the DFT code (1 atoms): 283 s on 8 vCPUs (Intel Xeon).", "HSE06+D3(BJ) single point of a clean slab, for its band edges, in the DFT code (50 atoms): 11 s on one H200."]}